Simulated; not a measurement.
{"material": "C2/c MgGeO₃(110) on P-3m1 Bi₄GeTe₇(0001)", "family": "junctions of semiconductors and insulators", "design": {"substrate": "Bi4GeTe7", "film": "MgGeO3", "fit": 1}, "method": "Our DFT code. r²SCAN+rVV10 with PAW at 480 eV and a dipole correction, on two stoichiometric slabs that meet at one interface, in vacuum. A metal's slab is about 12 Å thick, and another's about 18 to 22 Å, or less in the densest crystals. The learned potential PET-MAD, with D3, thins the strained film, relaxes each slab's far face, and searches the placings of a few stored endings. It moves a magnetic metal, and some other magnets, only as a whole, and those thin as a usual metal does. For up to three pairs of endings, DFT then relaxes up to 6 Å on each side of the interface, with the rest of the film rigid, and the same atoms of each slab alone. The values are those of the pair with the highest work of separation less the cost of its two cuts, which is the potential's less what the bare slabs gain in DFT. Band edges are the unstrained bulk crystals' in HSE06, plus spin–orbit shifts from r²SCAN in VASP where an element is as heavy as Cu (in a magnet, only with Se, Br, Te or I). They are lined up by the atoms' potentials in each slab's middle, and followed to the interface along any field there. Where a metal's carriers enter r²SCAN's own bands, they are read just behind the relaxed atoms. The crystals were relaxed once beforehand in VASP's r²SCAN+rVV10, and PET-MAD ranked their faces.", "check_against_measurements": {"summary": "The valence offsets were compared with published measurements on 103 pairs, whatever face was measured, and the conduction offsets on 40, many of them derived from measured gaps. They were 0.91 and 0.93 eV off (root mean square). Half of the valence offsets were within 0.38 eV, but 19 missed by over 1 eV, and the worst by 3.9 eV. Sorted afterwards, those with a face that is said to be made neutral by a partly filled plane, or with a warning of a field, did no better than predicting no change, and those with a gap of over 6 eV were about 1.2 eV off. The work and the dipole are unchecked. About a fifth of the library was added after this comparison: most of its magnets, ordered alloys and semimetals, every crystal of over 24 atoms, and those with Pr, Nd or a noble gas.", "properties": {"valence offset": {"bar": "missed, with a mean error in a change of 0.92 eV, against a bar of 0.35 and 1.76 for predicting no change", "least_change_taken_as_resolved": "0.95 eV"}, "conduction offset": {"bar": "missed, with a mean error in a change of 0.70 eV, against a bar of 0.35 and 1.42 for predicting no change", "least_change_taken_as_resolved": "0.95 eV"}}}, "no_result": "The band edges of bulk Bi₄GeTe₇ couldn't be calculated, so no DFT was run on the interface. The electrons did not reach self-consistency.", "run_times": ["r²SCAN+rVV10 potentials and edges of a bulk crystal in our DFT code, 2 runs (12 to 20 atoms): 7 s each on 16 vCPUs (AMD EPYC).", "HSE06 band edges of a bulk crystal in our DFT code, 2 runs (12 to 20 atoms): 10 to 29 s each on 16 vCPUs (AMD EPYC).", "structure search with the learned potential PET-MAD and D3 (252 atoms): 482 s on 16 vCPUs (Intel Xeon)."]}